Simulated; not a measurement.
{"formula": "In7Se10", "space_group": "R32", "property": "surface energy and band edges", "of": {"face": "(1 1 -2 0)", "terminations": ["half a plane of Se, with 2 In at 0.46 Å beneath it as cut", "half a plane of Se, with Se at 0.24 Å beneath it as cut"]}, "method": {"name": "r²SCAN+rVV10 on a slab", "program": "dft"}, "notes": ["The cut leaves half of one plane on each side, and a face that ends in a whole plane can have very different values.", "The cut breaks 3.5 In–Se (2.61 to 2.64 Å) bonds per nm², for the two new faces together.", "The slab's two sides differ, so its energy and stress are their means, and any pair of numbers is in the order of the terminations.", "The slab is bare and stoichiometric. A learned potential (PET-OMat) chose its cut.", "The remaining notes are on the crystal's structure and ground state.", "The gap in r²SCAN+rVV10 is typically 20 to 30% too narrow, by our tests."], "caution": "Some of these results are doubtful; see the notes after them.", "structure": {"cell": {"a": 13.913, "c": 17.938}, "sites": [["In", "6c", 0, 0, 0.0766], ["In", "18f", -0.0008, 0.5753, 0.7485], ["In", "18f", 0.0881, 0.8915, 0.2708], ["Se", "6c", 0, 0, 0.3336], ["Se", "9d", 0.3984, 0, 0], ["Se", "9e", 0.8357, 0, 0.5], ["Se", "18f", 0.031, 0.5689, 0.3966], ["Se", "18f", 0.0448, 0.1936, 0.132]], "relaxed_in": "r²SCAN+rVV10", "starting_structure": "a guess, made by putting other elements into another crystal's structure, and relaxing or resizing it with learned potentials", "slab": {"atoms": 102, "thickness_A": 20.9, "surface_cell": {"a": 10.01, "b": 14.41, "gamma": 87.2}}}, "values": {"mean_surface_energy_J_per_m2": null, "ionisation_energy_eV": null, "electron_affinity_eV": null}, "ground_state": {"method": "r²SCAN+rVV10", "program": "dft", "energy_above_hull_meV_per_atom": 10, "magnetic_order": "none"}, "notes_on_the_results": {"notes": ["As cut, the slab has an electric field inside, from a polar cut or from charge that passes between its sides, and it wasn't relaxed. Another termination of this face needn't have one. Such a field tilts a slab's levels, and makes its energy depend on its thickness. So its figures are unreliable, and none is given as a value."], "on_the_method": {"known_error": "None applies, since it gives no value."}}, "run_times": {"this_property": ["The learned potential PET-OMat, first guess at the structure, which DFT may not use (34 atoms): 11 s on 4 vCPUs (Intel Xeon).", "The learned potential PET-OMat, screening and relaxations of candidate slabs, 4 runs: from 89 s (at most 128 atoms, 1 face) to 5.4 min (at most 128 atoms, 10 faces) on 16 vCPUs (AMD EPYC), summing to 14 min.", "r²SCAN+rVV10 single point, 18 runs: from 18 s (34 atoms, 24 k-points) to 19 min (102 atoms, 36 k-points, cell with vacuum) on 16 vCPUs, summing to 83 min.", "r²SCAN+rVV10 single point, 2 runs (34 atoms): 59 s (12 k-points) and 85 s (16 k-points) on 4 vCPUs (Intel Xeon).", "r²SCAN+rVV10 relaxation in a fixed cell, 6 runs (cell with vacuum): from 46 s (68 atoms, 4 k-points, 6 steps) to 9.6 min (170 atoms, 2 k-points, 8 steps) on 16 vCPUs, summing to 24 min.", "r²SCAN+rVV10 single point with band energies, 3 runs: from 19 s (34 atoms, 3×3×3 k-mesh, bands at 1 k-point) to 10 min (102 atoms, 4 k-points, bands at 14 k-points, cell with vacuum) on 16 vCPUs, summing to 14 min.", "r²SCAN+rVV10 single point with band energies (170 atoms, 4 k-points, bands at 12 k-points, cell with vacuum): 7.6 min on 32 vCPUs (AMD EPYC).", "r²SCAN+rVV10 single point with band energies (34 atoms, 2×2×2 k-mesh, bands at 1 k-point): 37 s on 4 vCPUs (Intel Xeon).", "HSE06 single point (34 atoms, 2×2×2 k-mesh): 32 s on 32 vCPUs (AMD EPYC).", "HSE06 single point (68 atoms, 2 k-points, cell with vacuum): 3.2 min on 16 vCPUs (Intel Xeon).", "Together these used 41 vCPU-hours.", "These runs were for 5 cuts of its faces together."]}}